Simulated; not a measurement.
{"material": "P6₃/m Si₃N₄(10-10) on P-3m1 BaMg₂Sb₂(10-11)", "family": "junctions of semiconductors and insulators", "design": {"substrate": "BaMg2Sb2", "film": "Si3N4", "fit": 1}, "method": "One abrupt interface between two stoichiometric slabs in vacuum, at 0 K, with the film strained to the substrate. Indices are on the axes of each space group's standard setting. Each crystal was relaxed beforehand in r²SCAN+rVV10 in VASP. The learned potential PET-MAD ranked its faces and endings, and with D3 chose the arrangement, and but for magnetic metals and some other magnets set the film's thinning and inner displacements and each slab's far face, which DFT holds as they are. r²SCAN+rVV10 in our DFT code (PAW, 480 eV, dipole correction) relaxed up to 6 Å on each side of the interface, and the same atoms of each slab alone, for up to three pairs of endings. The values are those of the pair with the highest work of separation less the cost of its two cuts, which is the potential's less what the bare slabs gain in DFT. Band edges are those of the unstrained bulk crystals in HSE06, plus any spin–orbit shift from r²SCAN in VASP, lined up by the atoms' potentials in each slab's middle, and followed to the interface along any field there.", "check_against_measurements": {"summary": "The valence offsets were compared with published measurements on 103 pairs, whatever face was measured, and the conduction offsets on 40, many of them derived from measured gaps. They were 0.91 and 0.93 eV off (root mean square). Half of the valence offsets were within 0.38 eV, but 19 missed by over 1 eV, and the worst by 3.9 eV. Sorted afterwards, those with a face that is said to be made neutral by a partly filled plane, or with a warning of a field, did no better than predicting no change, and those with a gap of over 6 eV were about 1.2 eV off. The work and the dipole are unchecked. About a fifth of the library was added after this comparison: most of its magnets, ordered alloys and semimetals, every crystal of over 24 atoms, and those with Pr, Nd or a noble gas.", "properties": {"valence offset": {"bar": "missed, with a mean error in a change of 0.92 eV, against a bar of 0.35 and 1.76 for predicting no change", "least_change_taken_as_resolved": "0.95 eV"}, "conduction offset": {"bar": "missed, with a mean error in a change of 0.70 eV, against a bar of 0.35 and 1.42 for predicting no change", "least_change_taken_as_resolved": "0.95 eV"}}}, "warnings": ["Nothing tests how far the two crystals would react in time, or whether this interface could be grown. Other faces, endings or oxygen contents can give very different values."], "caution": "Some of these results are doubtful; see the notes after them.", "substrate": {"formula": "BaMg2Sb2", "space_group": "P-3m1", "lattice_lengths_A": [4.776, 4.776, 8.149], "face": "(10-11)", "cells_in_the_ending": 1, "outer_planes_before_relaxing": "Mg, BaSb at 1.0 Å, Sb at 1.3 Å, Mg at 2.1 Å", "on_the_relaxed_bare_face": "each element's outermost atom lies at a depth of 0.0 Å for Mg, 0.3 Å for Sb and 0.6 Å for Ba", "hse06_gap_eV": 1.17, "r2scan_rvv10_gap_without_spin_orbit_coupling_eV": 1.16, "spin_orbit_coupling_included": true, "bare_ionisation_energy_eV": 3.87, "bare_electron_affinity_eV": 2.71}, "film": {"formula": "Si3N4", "space_group": "P6_3/m", "lattice_lengths_A": [7.597, 7.597, 2.903], "face": "(10-10)", "cells_in_the_ending": 1, "outer_planes_before_relaxing": "Si, N₃ at 0.6 Å, Si at 1.1 Å, Si at 1.5 Å", "on_the_relaxed_bare_face": "each element's outermost atom lies at a depth of 0.0 Å for N and 0.1 Å for Si", "note": "The lattice lengths are the unstrained crystal's, and the bare levels the strained film's.", "hse06_gap_eV": 5.79, "r2scan_rvv10_gap_without_spin_orbit_coupling_eV": 4.97, "spin_orbit_coupling_included": false, "bare_ionisation_energy_eV": 7.55, "bare_electron_affinity_eV": 1.76}, "fit": "4 cells of Si₃N₄(10-10) on 2 of BaMg₂Sb₂(10-11), with [1-21-6] along [2-1-1-3], in 87.3 Å² and 228 atoms; the film is strained by +0.3% and −1.3% in the plane and +0.5% along its normal", "values": {"valence_offset_eV": -2.35, "conduction_offset_eV": 2.27, "work_of_separation_J_per_m2": 1.65, "shortest_distance_across_A": 2.03, "interface_dipole_eV": 1.33, "alignment": "straddling (type I), with the lower conduction edge in BaMg₂Sb₂ and the higher valence edge in BaMg₂Sb₂"}, "standard_errors": {}, "definitions": {"valence_offset_eV": "The film's valence edge less the substrate's.", "conduction_offset_eV": "The film's conduction edge less the substrate's.", "work_of_separation_J_per_m2": "The energy to part the interface into two relaxed slabs, with the film still strained.", "shortest_distance_across_A": "The shortest distance between an atom of the substrate and one of the film.", "interface_dipole_eV": "How far joining raises the film's levels against the substrate's, from where a common vacuum level puts them."}, "search": ["the learned potential PET-MAD, with D3's dispersion, relaxed 32 placings, and has a work of separation of 1.70 J/m² for this one", "BaMg₂Sb₂ ends, before relaxing and in one cell of its face, in Mg, BaSb at 1.0 Å, Sb at 1.3 Å, Mg at 2.1 Å", "Si₃N₄ ends, before relaxing and in one cell of its face, in Si, N₃ at 0.6 Å, Si at 1.1 Å, Si at 1.5 Å"], "other_endings": [], "bonding": "shortest distance across 2.03 Å (N–Mg, the film's atom first); contacts within 1.17 times their covalent radii and 0.7 Å of both atoms' shortest: N–Mg 4.6 per nm² at 2.03–2.26 Å, Si–Sb 3.4 per nm² at 2.59–2.69 Å, N–Ba 3.4 per nm² at 2.70–3.29 Å, Si–Ba 1.1 per nm² at 3.55 Å", "structure": {"cell_A": [[2.388, 9.139, 0.0], [-9.552, 0.0, 0.0], [0.0, 0.0, 53.76]], "symbols": "Mg Sb Ba Sb Mg Mg Sb Ba Sb Mg Mg Sb Ba Sb Mg Mg Sb Ba Sb Mg Mg Sb Ba Sb Mg Mg Sb Ba Sb Mg Mg Sb Ba Sb Mg Mg Sb Ba Sb Mg Mg Sb Ba Sb Mg Mg Sb Ba Sb Mg Mg Sb Ba Sb Mg Mg Sb Ba Sb Mg Si N N N Si Si N N Si Si N N N Si Si N N N Si Si N N Si Si N N N Si Si N N N Si Si N N Si Si N N N Si Si N N N Si Si N N Si Si N N N Si Si N N N Si Si N N Si Si N N N Si Si N N N Si Si N N Si Si N N N Si Si N N N Si Si N N Si Si N N N Si Si N N N Si Si N N Si Si N N N Si Si N N N Si Si N N Si Si N N N Si Si N N N Si Si N N Si Si N N N Si Si N N N Si Si N N Si Si N N N Si Si N N N Si Si N N Si Si N N N Si", "substrate_atoms": 60, "positions_from_the_learned_potential_A": [[-2.39, 4.94, 6.95], [-4.77, 6.35, 7.31], [-2.39, 8.93, 7.54], [-2.39, 2.32, 7.79], [-4.77, 3.67, 8.69], [-4.77, 6.78, 10.18], [-2.39, 8.21, 10.99], [-2.39, 1.65, 11.26], [-4.78, 4.23, 11.5], [-2.39, 5.63, 12.33], [-2.39, 8.68, 13.87], [-2.39, 0.95, 14.71], [-4.78, 3.52, 14.95], [-2.39, 6.1, 15.19], [-4.78, 7.5, 16.02], [-2.39, 1.41, 17.56], [-4.78, 2.82, 18.39], [-2.39, 5.39, 18.63], [-4.78, 7.97, 18.87], [-4.78, 0.24, 19.71], [-4.78, 3.29, 21.25], [-2.39, 4.69, 22.08], [-4.77, 7.26, 22.36], [-4.82, 0.7, 22.56], [-2.37, 2.05, 23.21], [-2.4, 4.98, 24.87], [-4.66, 6.46, 25.68], [-2.5, 8.94, 26.19], [-2.76, 2.36, 25.86], [-3.63, 4.39, 27.65], [-7.16, 4.94, 6.95], [0.0, 6.35, 7.31], [-7.16, 8.93, 7.54], [-7.16, 2.32, 7.79], [0.0, 3.67, 8.69], [0.0, 6.78, 10.18], [-7.16, 8.21, 10.99], [-7.16, 1.65, 11.26], [-0.0, 4.23, 11.5], [-7.16, 5.63, 12.33], [-7.16, 8.68, 13.87], [-7.16, 0.95, 14.71], [0.0, 3.52, 14.95], [-7.16, 6.1, 15.19], [0.0, 7.5, 16.02], [-7.16, 1.41, 17.56], [0.0, 2.82, 18.39], [-7.16, 5.39, 18.63], [-0.0, 7.97, 18.87], [0.0, 0.24, 19.71], [-0.0, 3.29, 21.25], [-7.16, 4.69, 22.08], [-0.01, 7.28, 22.45], [0.03, 0.68, 22.59], [-7.19, 2.12, 23.29], [-6.99, 5.22, 24.94], [-0.04, 6.46, 25.93], [-7.02, 8.73, 26.78], [-7.62, 2.84, 26.49], [-1.0, 2.66, 27.8], [-6.84, 3.53, 46.64], [-4.93, 6.8, 46.81], [-7.12, 5.16, 46.73], [-2.15, 7.11, 46.48], [-3.78, 7.68, 46.08], [-5.92, 6.09, 45.74], [-5.25, 4.76, 44.78], [-3.81, 7.66, 44.33], [-2.96, 6.47, 43.39], [-5.34, 4.68, 43.04], [-6.89, 5.32, 42.59], [-1.88, 7.3, 42.34], [-4.08, 5.64, 42.37], [-2.15, 8.93, 41.85], [-3.9, 5.78, 40.65], [-7.95, 4.5, 40.14], [-4.17, 7.41, 40.14], [-5.15, 4.83, 39.93], [-6.69, 5.46, 39.47], [-3.08, 8.24, 39.1], [-2.21, 7.08, 38.15], [-6.83, 5.35, 37.75], [-5.96, 4.19, 36.8], [-2.35, 6.97, 36.42], [-3.89, 7.6, 35.96], [-4.87, 5.02, 35.75], [-1.09, 7.93, 35.75], [-5.14, 6.65, 35.24], [-6.89, 3.5, 34.04], [-4.95, 6.81, 33.46], [-7.15, 5.14, 33.56], [-2.15, 7.12, 33.3], [-3.66, 7.78, 32.82], [-6.1, 5.95, 32.49], [-5.26, 4.76, 31.56], [-3.53, 7.86, 30.96], [-2.98, 6.34, 30.09], [-5.35, 4.73, 29.84], [-6.9, 5.32, 29.32], [-1.87, 7.26, 29.06], [-4.12, 5.62, 29.19], [-2.32, 8.79, 29.69], [0.92, 5.81, 46.64], [-6.72, 9.09, 46.81], [0.64, 7.44, 46.73], [-6.33, 0.26, 46.48], [-7.96, 0.82, 46.08], [1.85, 8.37, 45.74], [-7.04, 7.05, 44.78], [-7.98, 0.8, 44.33], [-4.76, 8.76, 43.39], [-7.13, 6.97, 43.04], [0.87, 7.6, 42.59], [-6.06, 0.45, 42.34], [-5.87, 7.92, 42.37], [-6.33, 2.08, 41.85], [-5.69, 8.07, 40.65], [-0.19, 6.78, 40.14], [-8.35, 0.56, 40.14], [-6.94, 7.11, 39.93], [1.07, 7.75, 39.47], [-7.26, 1.39, 39.1], [-6.39, 0.23, 38.15], [0.93, 7.63, 37.75], [-7.75, 6.47, 36.8], [-6.53, 0.11, 36.42], [-8.07, 0.75, 35.96], [-6.66, 7.3, 35.75], [-5.27, 1.08, 35.75], [-6.93, 8.93, 35.24], [0.87, 5.78, 34.04], [-6.76, 9.06, 33.54], [0.6, 7.41, 33.54], [-6.33, 0.27, 33.29], [-7.89, 0.88, 32.86], [1.7, 8.23, 32.49], [-7.04, 7.04, 31.53], [-8.08, 0.69, 31.16], [-4.92, 8.74, 30.06], [-7.11, 6.99, 29.78], [0.87, 7.61, 29.26], [-6.09, 0.47, 29.09], [-5.93, 7.92, 29.09], [-6.39, 2.12, 28.71], [-0.87, 8.1, 46.64], [-1.35, 2.23, 46.81], [-3.54, 0.59, 46.73], [-8.12, 2.54, 46.48], [-0.2, 3.11, 46.08], [-2.33, 1.52, 45.74], [-1.67, 0.19, 44.78], [-0.22, 3.09, 44.33], [-8.93, 1.9, 43.39], [-1.76, 0.11, 43.04], [-3.3, 0.75, 42.59], [-7.85, 2.73, 42.34], [-0.5, 1.07, 42.37], [-8.12, 4.36, 41.85], [-0.32, 1.21, 40.65], [-1.98, 9.07, 40.14], [-0.59, 2.85, 40.14], [-1.56, 0.26, 39.93], [-3.11, 0.89, 39.47], [0.5, 3.68, 39.1], [-8.18, 2.51, 38.15], [-3.25, 0.78, 37.75], [0.01, 8.75, 36.8], [-8.32, 2.4, 36.42], [-0.31, 3.04, 35.96], [-1.29, 0.45, 35.75], [-7.06, 3.36, 35.75], [-1.56, 2.08, 35.24], [-0.92, 8.07, 34.04], [-1.39, 2.21, 33.53], [-3.58, 0.55, 33.52], [-8.13, 2.54, 33.3], [-0.13, 3.18, 32.88], [-2.48, 1.39, 32.49], [-1.63, 0.2, 31.55], [-0.33, 3.04, 31.17], [-9.04, 1.83, 30.25], [-1.72, 0.13, 29.81], [-3.38, 0.7, 29.52], [-7.8, 2.74, 29.48], [-0.54, 1.13, 29.11], [-8.1, 4.26, 28.76], [-5.05, 1.25, 46.64], [-3.14, 4.52, 46.81], [-5.33, 2.87, 46.73], [-0.36, 4.82, 46.48], [-1.99, 5.39, 46.08], [-4.12, 3.8, 45.74], [-3.46, 2.48, 44.78], [-2.01, 5.37, 44.33], [-1.17, 4.19, 43.39], [-3.55, 2.4, 43.04], [-5.1, 3.03, 42.59], [-0.09, 5.02, 42.34], [-2.29, 3.36, 42.37], [-0.36, 6.65, 41.85], [-2.11, 3.5, 40.65], [-6.16, 2.21, 40.14], [-2.38, 5.13, 40.14], [-3.36, 2.54, 39.93], [-4.9, 3.18, 39.47], [-1.29, 5.96, 39.1], [-0.42, 4.8, 38.15], [-5.04, 3.07, 37.75], [-4.17, 1.9, 36.8], [-0.56, 4.68, 36.42], [-2.1, 5.32, 35.96], [-3.08, 2.73, 35.75], [0.7, 5.65, 35.75], [-3.35, 4.36, 35.24], [-5.1, 1.21, 34.04], [-3.18, 4.51, 33.53], [-5.37, 2.85, 33.56], [-0.37, 4.83, 33.32], [-1.91, 5.46, 32.86], [-4.29, 3.68, 32.51], [-3.46, 2.5, 31.57], [-2.01, 5.38, 31.14], [-1.23, 4.15, 30.2], [-3.54, 2.43, 29.85], [-5.05, 3.08, 29.24], [-0.11, 4.94, 29.06], [-2.33, 3.39, 29.16], [-0.33, 6.61, 28.5]], "relaxed_positions_A": [[-2.39, 4.94, 6.95], [-4.77, 6.35, 7.31], [-2.39, 8.93, 7.54], [-2.39, 2.32, 7.79], [-4.77, 3.67, 8.69], [-4.77, 6.78, 10.18], [-2.39, 8.21, 10.99], [-2.39, 1.65, 11.26], [-4.78, 4.23, 11.5], [-2.39, 5.63, 12.33], [-2.39, 8.68, 13.87], [-2.39, 0.95, 14.71], [-4.78, 3.52, 14.95], [-2.39, 6.1, 15.19], [-4.78, 7.5, 16.02], [-2.39, 1.41, 17.56], [-4.78, 2.82, 18.39], [-2.39, 5.39, 18.63], [-4.78, 7.97, 18.87], [-4.78, 0.24, 19.71], [-4.78, 3.29, 21.25], [-2.39, 4.69, 22.08], [-4.78, 7.26, 22.35], [-4.83, 0.68, 22.58], [-2.39, 2.05, 23.2], [-2.4, 4.99, 24.87], [-4.67, 6.44, 25.7], [-2.52, 8.96, 26.13], [-2.77, 2.35, 25.88], [-3.65, 4.4, 27.65], [-7.16, 4.94, 6.95], [0.0, 6.35, 7.31], [-7.16, 8.93, 7.54], [-7.16, 2.32, 7.79], [0.0, 3.67, 8.69], [0.0, 6.78, 10.18], [-7.16, 8.21, 10.99], [-7.16, 1.65, 11.26], [0.0, 4.23, 11.5], [-7.16, 5.63, 12.33], [-7.16, 8.68, 13.87], [-7.16, 0.95, 14.71], [0.0, 3.52, 14.95], [-7.16, 6.1, 15.19], [0.0, 7.5, 16.02], [-7.16, 1.41, 17.56], [0.0, 2.82, 18.39], [-7.16, 5.39, 18.63], [0.0, 7.97, 18.87], [0.0, 0.24, 19.71], [0.0, 3.29, 21.25], [-7.16, 4.69, 22.08], [-0.02, 7.28, 22.39], [0.01, 0.67, 22.6], [-7.21, 2.09, 23.23], [-7.0, 5.19, 24.94], [-0.06, 6.5, 25.94], [-7.02, 8.73, 26.79], [-7.62, 2.87, 26.53], [-0.97, 2.66, 27.79], [-6.84, 3.53, 46.67], [-4.93, 6.81, 46.83], [-7.12, 5.16, 46.76], [-2.15, 7.11, 46.51], [-3.78, 7.68, 46.11], [-5.91, 6.09, 45.77], [-5.25, 4.77, 44.81], [-3.81, 7.66, 44.36], [-2.96, 6.48, 43.42], [-5.34, 4.68, 43.07], [-6.89, 5.32, 42.62], [-1.88, 7.31, 42.37], [-4.08, 5.64, 42.4], [-2.15, 8.94, 41.88], [-3.9, 5.79, 40.68], [-7.95, 4.5, 40.17], [-4.17, 7.42, 40.17], [-5.15, 4.83, 39.96], [-6.69, 5.47, 39.5], [-3.08, 8.25, 39.13], [-2.21, 7.08, 38.17], [-6.83, 5.35, 37.78], [-5.96, 4.19, 36.83], [-2.35, 6.97, 36.45], [-3.89, 7.61, 35.99], [-4.87, 5.02, 35.78], [-1.09, 7.93, 35.78], [-5.14, 6.65, 35.27], [-6.89, 3.5, 34.07], [-4.95, 6.81, 33.5], [-7.15, 5.14, 33.59], [-2.16, 7.12, 33.34], [-3.66, 7.78, 32.85], [-6.1, 5.96, 32.51], [-5.26, 4.77, 31.58], [-3.55, 7.86, 31.01], [-2.97, 6.37, 30.11], [-5.34, 4.74, 29.85], [-6.89, 5.34, 29.33], [-1.84, 7.27, 29.1], [-4.1, 5.63, 29.21], [-2.28, 8.82, 29.67], [0.92, 5.82, 46.67], [-6.72, 9.09, 46.83], [0.64, 7.45, 46.76], [-6.33, 0.26, 46.51], [-7.96, 0.83, 46.11], [1.85, 8.37, 45.77], [-7.04, 7.05, 44.81], [-7.98, 0.81, 44.36], [-4.76, 8.76, 43.42], [-7.13, 6.97, 43.07], [0.87, 7.6, 42.62], [-6.06, 0.45, 42.37], [-5.87, 7.93, 42.4], [-6.33, 2.08, 41.88], [-5.69, 8.07, 40.68], [-0.19, 6.79, 40.17], [-8.35, 0.56, 40.17], [-6.94, 7.11, 39.96], [1.07, 7.75, 39.5], [-7.26, 1.39, 39.13], [-6.39, 0.23, 38.17], [0.93, 7.64, 37.78], [-7.75, 6.47, 36.83], [-6.53, 0.12, 36.45], [-8.07, 0.75, 35.99], [-6.66, 7.3, 35.78], [-5.27, 1.08, 35.78], [-6.93, 8.94, 35.27], [0.87, 5.79, 34.07], [-6.76, 9.06, 33.57], [0.6, 7.42, 33.58], [-6.33, 0.27, 33.33], [-7.89, 0.88, 32.89], [1.7, 8.23, 32.51], [-7.04, 7.04, 31.56], [-8.08, 0.69, 31.2], [-4.9, 8.75, 30.1], [-7.1, 7.0, 29.79], [0.9, 7.63, 29.26], [-6.07, 0.49, 29.14], [-5.91, 7.94, 29.12], [-6.38, 2.15, 28.72], [-0.87, 8.1, 46.67], [-1.35, 2.24, 46.83], [-3.54, 0.59, 46.76], [-8.12, 2.54, 46.51], [-0.2, 3.11, 46.11], [-2.33, 1.52, 45.77], [-1.67, 0.2, 44.81], [-0.22, 3.09, 44.36], [-8.93, 1.91, 43.42], [-1.76, 0.12, 43.07], [-3.3, 0.75, 42.62], [-7.85, 2.74, 42.37], [-0.5, 1.07, 42.4], [-8.12, 4.37, 41.88], [-0.32, 1.22, 40.68], [-1.98, 9.07, 40.17], [-0.59, 2.85, 40.17], [-1.56, 0.26, 39.96], [-3.11, 0.9, 39.5], [0.5, 3.68, 39.13], [-8.18, 2.52, 38.17], [-3.25, 0.78, 37.78], [0.01, 8.76, 36.83], [-8.32, 2.4, 36.45], [-0.31, 3.04, 35.99], [-1.29, 0.45, 35.78], [-7.06, 3.36, 35.78], [-1.55, 2.08, 35.27], [-0.92, 8.07, 34.07], [-1.39, 2.21, 33.57], [-3.58, 0.56, 33.56], [-8.13, 2.54, 33.35], [-0.13, 3.18, 32.9], [-2.48, 1.39, 32.51], [-1.63, 0.2, 31.57], [-0.33, 3.05, 31.21], [-9.02, 1.85, 30.29], [-1.69, 0.15, 29.82], [-3.34, 0.72, 29.52], [-7.76, 2.77, 29.57], [-0.51, 1.16, 29.14], [-8.08, 4.27, 28.78], [-5.05, 1.25, 46.67], [-3.14, 4.52, 46.83], [-5.33, 2.88, 46.76], [-0.36, 4.83, 46.51], [-1.99, 5.4, 46.11], [-4.12, 3.8, 45.77], [-3.46, 2.48, 44.81], [-2.01, 5.38, 44.36], [-1.17, 4.19, 43.42], [-3.55, 2.4, 43.07], [-5.1, 3.04, 42.62], [-0.09, 5.02, 42.37], [-2.29, 3.36, 42.4], [-0.36, 6.65, 41.88], [-2.11, 3.5, 40.68], [-6.16, 2.22, 40.17], [-2.38, 5.13, 40.17], [-3.36, 2.54, 39.96], [-4.9, 3.18, 39.5], [-1.29, 5.96, 39.13], [-0.42, 4.8, 38.17], [-5.04, 3.07, 37.78], [-4.17, 1.9, 36.83], [-0.56, 4.69, 36.45], [-2.1, 5.32, 35.99], [-3.08, 2.73, 35.78], [0.7, 5.65, 35.78], [-3.35, 4.37, 35.27], [-5.1, 1.22, 34.07], [-3.18, 4.51, 33.56], [-5.36, 2.85, 33.59], [-0.37, 4.83, 33.37], [-1.91, 5.47, 32.89], [-4.29, 3.68, 32.53], [-3.45, 2.51, 31.58], [-2.01, 5.38, 31.17], [-1.21, 4.17, 30.22], [-3.51, 2.45, 29.85], [-5.03, 3.09, 29.25], [-0.08, 4.97, 29.11], [-2.3, 3.41, 29.17], [-0.31, 6.63, 28.51]], "largest_force_eV_per_A": 0.067}, "notes_on_the_results": {"warnings": ["Alone, the slab of Si₃N₄ has states deep in its gap, as a face that isn't fully reconstructed does. Its bare levels, the dipole and the work may therefore be far from a real surface's, and so may the line-up where the crystals hardly bond.", "The joined cell has rearranged, moving an atom of Mg in BaMg₂Sb₂ by 1.8 Å, and another search could end elsewhere."]}, "run_times": ["structure search with the learned potential PET-MAD and D3 (228 atoms): 679 s on 16 vCPUs (AMD EPYC).", "r²SCAN+rVV10 potentials and edges of a bulk crystal in our DFT code, 2 runs (5 to 14 atoms): 6 to 7 s each on 16 vCPUs (AMD EPYC).", "HSE06 band edges of a bulk crystal in our DFT code, 2 runs (5 to 14 atoms): 8 to 12 s each on 16 vCPUs (AMD EPYC).", "r²SCAN+rVV10 relaxation of a slab in our DFT code, 3 runs (60 to 228 atoms): 83 to 612 s each on 16 vCPUs (AMD EPYC, Intel Xeon).", "r²SCAN+rVV10 single point of a slab in our DFT code, 3 runs (60 to 228 atoms): 31 to 319 s each on 16 vCPUs (Intel Xeon)."]}